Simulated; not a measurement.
{"series": "Pairs of P on a site of N with a defect on a site of Ga in wurtzite GaN, at the charge +1", "what_changes": "the partner", "about": "These values are gathered from the members' own records, and the series may have further members that aren't given here. A pair of members is compared in the methods that have both. The methods disagree on it if two put it in opposite orders, each by more than any stated margin, and it's otherwise too close to tell if one is within that margin. Signs are counted likewise. A percentage is null where the mean size is within the margin. Agreement between methods doesn't show that they're right.", "quantities": [{"quantity": "the relaxation volume with the Fermi level tied to the conduction band's edge, in Å³", "methods_and_checks": ["Plane-wave PAW DFT, from supercells' stresses, with each method on its own lattice. Against measurements, and as a share of their mean size, HSE06 missed the volumes of 12 dopants in Si, Ge, GaAs and diamond by 20% on average, the pressure shifts of 16 levels in Si, Ge, GaAs and InP by 19%, and the traceless dipoles of 6 defects in Si and diamond by 26%, with every clear sign right. Most of those levels' shifts are largely the band's own. No other host was checked, and so no oxide or nitride."], "members": [{"member": "Be on a site of Ga", "HSE06": 13.3, "DD-r²SCAN": 13.1, "r²SCAN": 13.0}, {"member": "Ca on a site of Ga", "HSE06": 30.3, "DD-r²SCAN": 29.8, "r²SCAN": 30.0}, {"member": "Fe on a site of Ga", "HSE06": 19.3, "DD-r²SCAN": 19.3, "r²SCAN": 18.7}, {"member": "Mn on a site of Ga", "HSE06": 18.8, "DD-r²SCAN": 18.8, "r²SCAN": 18.4}], "agreement": {"margin": 0.7, "all methods": {"on_each_member's_sign": {"agree": 4, "disagree": 0}, "on_each_pair's_order": {"agree": 5, "disagree": 0, "too_close_to_tell": 1}}, "DD-r²SCAN against HSE06": {"on_each_member's_sign": {"agree": 4, "disagree": 0}, "on_each_pair's_order": {"agree": 5, "disagree": 0, "too_close_to_tell": 1}, "mean_difference": -0.175, "mean_absolute_difference_as_percent_of_the_mean_size": 0.9, "mean_absolute_difference_in_changes_between_members_as_percent_of_their_mean_size": 3.3}, "r²SCAN against HSE06": {"on_each_member's_sign": {"agree": 4, "disagree": 0}, "on_each_pair's_order": {"agree": 5, "disagree": 0, "too_close_to_tell": 1}, "mean_difference": -0.4, "mean_absolute_difference_as_percent_of_the_mean_size": 2.0, "mean_absolute_difference_in_changes_between_members_as_percent_of_their_mean_size": 1.9}}}]}